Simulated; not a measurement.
{"series": "Single impacts of Ne at 25 eV on bare monoclinic HfO₂(-111), along the normal", "what_changes": "the aim", "about": "These values are gathered from the members' own records, and the series may have further members that aren't given here. A pair of members is compared in the methods that have both. The methods disagree on it if two put it in opposite orders, each by more than any stated margin, and it's otherwise too close to tell if one is within that margin. Signs are counted likewise. A percentage is null where the mean size is within the margin. Agreement between methods doesn't show that they're right.", "quantities": [{"quantity": "the share of its energy that the projectile takes away, in %", "methods_and_checks": ["Each value is from one trajectory of a neutral atom into a slab at rest, by Born–Oppenheimer dynamics in VASP in the functional that is named. It hasn't been checked against measurements. The periodic cells are small, which can change what leaves and the damage. Such cells were tested against much larger ones with Ar, on a learned potential. Where either cell lost an atom off its top, both lost as many in about 70%. The counts of broken bonds differed by 28% of their mean. Bonds are judged by distance."], "members": [{"member": "a point 0.1 Å from the highest Hf atom", "note": "In r²SCAN: The Ne is reflected, and keeps 16.27 eV (65.1% of its energy). Nothing else leaves within 137 fs. No bond is left broken or new.", "r²SCAN": 65.1}, {"member": "point 1 of an evenly scattered sequence", "note": "In r²SCAN: The Ne is still trapped at the end, and once relaxed lies 2.0 Å beneath the host's top, 2.26 Å from the nearest Hf. Nothing leaves within 232 fs. Once relaxed, atoms of the slab that have moved by over 1 Å: none. The furthest move is 0.99 Å. Bonds between its remaining atoms that are broken: 1 Hf–O. New ones: none.", "r²SCAN": 0.0}]}, {"quantity": "the projectile's greatest depth beneath the host's highest atom, in Å", "methods_and_checks": ["Each value is from one trajectory of a neutral atom into a slab at rest, by Born–Oppenheimer dynamics in VASP in the functional that is named. It hasn't been checked against measurements."], "members": [{"member": "a point 0.1 Å from the highest Hf atom", "r²SCAN": -0.38}, {"member": "point 1 of an evenly scattered sequence", "r²SCAN": 2.14}]}, {"quantity": "the greatest kinetic energy of any of the slab's atoms, in eV", "methods_and_checks": ["Each value is from one trajectory of a neutral atom into a slab at rest, by Born–Oppenheimer dynamics in VASP in the functional that is named. It hasn't been checked against measurements."], "members": [{"member": "a point 0.1 Å from the highest Hf atom", "r²SCAN": 7.65}, {"member": "point 1 of an evenly scattered sequence", "r²SCAN": 9.84}]}, {"quantity": "the potential energy at the step with the greatest force on the projectile, in eV", "methods_and_checks": ["Single points in VASP on structures from one r²SCAN trajectory for each member, counted from the slab at rest and the projectile far away. All the methods share those structures, and what an impact leaves is partly chance, so their agreement doesn't make a jump between members a trend. No such energy has been checked against a measurement."], "members": [{"member": "a point 0.1 Å from the highest Hf atom", "r²SCAN": 22.28, "r²SCAN+rVV10": 22.18, "PBEsol": 21.84, "RPBE": 23.13}, {"member": "point 1 of an evenly scattered sequence", "r²SCAN": 10.71, "r²SCAN+rVV10": 10.58, "PBEsol": 10.28, "RPBE": 11.39}], "agreement": {"margin": 0.2, "all methods": {"on_each_member's_sign": {"agree": 2, "disagree": 0}, "on_each_pair's_order": {"agree": 1, "disagree": 0}}, "r²SCAN+rVV10 against r²SCAN": {"on_each_member's_sign": {"agree": 2, "disagree": 0}, "on_each_pair's_order": {"agree": 1, "disagree": 0}, "mean_difference": -0.115, "mean_absolute_difference_as_percent_of_the_mean_size": 0.7, "mean_absolute_difference_in_changes_between_members_as_percent_of_their_mean_size": 0.3}, "PBEsol against r²SCAN": {"on_each_member's_sign": {"agree": 2, "disagree": 0}, "on_each_pair's_order": {"agree": 1, "disagree": 0}, "mean_difference": -0.435, "mean_absolute_difference_as_percent_of_the_mean_size": 2.6, "mean_absolute_difference_in_changes_between_members_as_percent_of_their_mean_size": 0.1}, "RPBE against r²SCAN": {"on_each_member's_sign": {"agree": 2, "disagree": 0}, "on_each_pair's_order": {"agree": 1, "disagree": 0}, "mean_difference": 0.765, "mean_absolute_difference_as_percent_of_the_mean_size": 4.6, "mean_absolute_difference_in_changes_between_members_as_percent_of_their_mean_size": 1.5}}}]}